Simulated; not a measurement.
{"series": "Local modes of v_S–H_i in zinc-blende ZnS, by charge", "what_changes": "the charge", "about": "These values are gathered from the members' own records, and the series may have further members that aren't given here. A pair of members is compared in the methods that have both. The methods disagree on it if two put it in opposite orders, each by more than any stated margin, and it's otherwise too close to tell if one is within that margin. Signs are counted likewise. A percentage is null where the mean size is within the margin. Agreement between methods doesn't show that they're right.", "quantities": [{"quantity": "the harmonic wavenumber of the highest local vibrational mode of the defect's light atoms and their neighbours, in cm⁻¹", "methods_and_checks": ["Plane-wave PAW DFT in VASP, by finite displacements, in cells of 64 to 224 sites. Each method relaxes the defect itself, on one fixed lattice. A mode counts as local only outside the host's phonon bands, so a defect with none may still vibrate faster than one whose mode lies in a gap between them. Another method's value is for the mode that is highest in r²SCAN, though it may not be that method's own highest. It's r²SCAN's value times their ratio, which may be from a smaller cell or fewer k-points. A small v is a vacancy. For modes of H, r²SCAN passed a check against 43 measured lines, mostly stretches, in Si, Ge, III–V and II–VI compounds and oxides. Taking the anharmonic fundamental where one is given, it was 3.3% off on average and 12% at worst, and its changes between defects in one host were 15% off, with the right sign in all 61 that were over 3%. Ten of those stretches have only a harmonic value, which was 5% too high on average. With the same anharmonic shifts, HSE06 was about 4% off (mostly too high), PBEsol 6% (mostly too low) and RPBE 3%."], "members": [{"member": "-1", "note": "In r²SCAN it lies 331% above the host's phonon bands. The light atom with the largest share is H (99%), which is nearest to Zn at 1.70 Å and Zn at 1.70 Å.", "r²SCAN": 1513.0, "HSE06": 1530.0, "PBEsol": 1448.0, "RPBE": 1665.0}, {"member": "+1", "note": "In r²SCAN it lies 228% above the host's phonon bands. The light atom with the largest share is H (100%), which is nearest to Zn at 1.78 Å and Zn at 1.79 Å.", "r²SCAN": 1153.0, "HSE06": 1167.0, "PBEsol": 1140.0, "RPBE": 1160.0}], "agreement": {"margin": 10.0, "all methods": {"on_each_member's_sign": {"agree": 2, "disagree": 0}, "on_each_pair's_order": {"agree": 1, "disagree": 0}}, "HSE06 against r²SCAN": {"on_each_member's_sign": {"agree": 2, "disagree": 0}, "on_each_pair's_order": {"agree": 1, "disagree": 0}, "mean_difference": 15.5, "mean_absolute_difference_as_percent_of_the_mean_size": 1.2, "mean_absolute_difference_in_changes_between_members_as_percent_of_their_mean_size": 0.8}, "PBEsol against r²SCAN": {"on_each_member's_sign": {"agree": 2, "disagree": 0}, "on_each_pair's_order": {"agree": 1, "disagree": 0}, "mean_difference": -39.0, "mean_absolute_difference_as_percent_of_the_mean_size": 2.9, "mean_absolute_difference_in_changes_between_members_as_percent_of_their_mean_size": 14.4}, "RPBE against r²SCAN": {"on_each_member's_sign": {"agree": 2, "disagree": 0}, "on_each_pair's_order": {"agree": 1, "disagree": 0}, "mean_difference": 79.5, "mean_absolute_difference_as_percent_of_the_mean_size": 6.0, "mean_absolute_difference_in_changes_between_members_as_percent_of_their_mean_size": 40.3}}}]}